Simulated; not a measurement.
{"capacitor": "A film of polar (Pca2₁) Hf₀.₅Zr₀.₅O₂ (001), 8 cation planes thick, at the polar bulk's lattice, between Mo-ended MoN(0001) electrodes", "model": "It's a periodic stack at 0 K, which starts as one domain with abrupt, coherent interfaces, though the search may move their outermost anions. One slab of the electrode joins the film's top to the next image's bottom, which shorts the capacitor. The cell's area is 26.4 Å², each plane has 2 of the film's cations, and the electrodes are strained onto it. The alloy is one ordered arrangement, with the same composition in every layer, so its gap can differ from a random alloy's. Unless a change is named, the film starts stoichiometric, with each face ending in half of a plane of O, one for each outermost cation. Polarisation is counted from the cubic fluorite's, with every O kept between its two planes of cations.", "method": "Plane-wave PAW DFT in VASP 6.6.1 at 520 eV, with 6 irreducible k-points, Gaussian smearing of 0.15 eV and no spin. For each face the learned potential PET-MAD proposed structures, from a basin-hopping search of the registry and the outermost atoms' places, at one orientation of the electrode. Where it found several low ones, they were ranked by three DFT steps each, in a film of 6 cation planes whose middle was held as in the bulk. The whole stack's atoms and its third cell vector were then relaxed in r²SCAN+rVV10, with PET-MAD proposing the steps. Every other method is a single point on that structure. A barrier is the distance from the Fermi level to the film's band edge, extrapolated to its outermost cations along the straight line of the electrostatic potential at its middle's atoms, whose slope is the field. In a polar (001) fluorite that line is fitted with a tail from each face, which falls to 31% a plane, so its field is the one that the middle would have without the faces' distortions. r²SCAN+rVV10's edges are those of a crystal that repeats the film's middle, on a Γ-centred mesh and without spin–orbit coupling. Each other method's edges are those, moved by its difference from r²SCAN+rVV10 in the bulk. r²SCAN+rVV10, PBEsol, LDA and RPBE, whose gaps are too small, are each self-consistent in the whole stack, as is TASK, whose gap is wider. The values with HSE06's edges keep r²SCAN+rVV10's potential and Fermi level in the stack. Here HSE06 is also self-consistent in the whole stack, electrode included, on a coarser mesh of 2 irreducible k-points. Its difference from r²SCAN+rVV10 on that mesh is added to r²SCAN+rVV10's values on the usual one. A hybrid isn't reliable in metals, so neither HSE06 value is a reference for the other. As a second code, Quantum ESPRESSO 7.5 repeats PBEsol on the same structure and k-points, with PseudoDojo's norm-conserving pseudopotentials at 84 Ry.", "known_errors": "These ideal interfaces miss our marks against measured ones, which are rough, oxidised and full of defects. Our 52 barriers with HSE06's edges are a mean of 0.6 eV (28%) off, counting three that we couldn't calculate as wholly wrong, and their changes between electrodes 0.47 eV (94%), with 71% of signs right. In GaN the Fermi level always came out too near the valence band, by up to 1.2 eV. In our own tests, HSE06 in the whole stack differed from its edges alone by a mean of 0.15 eV, and by up to 0.7 (25%). An electrode twice as thick moved two stacks' barriers by up to 0.07 eV (3%), and Quantum ESPRESSO matched VASP's PBEsol barriers to a mean of 0.01 eV (under 1%). Faces of nearly the same energy can have very different barriers, and the search can miss a lower one. Between HfO₂, Hf₀.₅Zr₀.₅O₂ and ZrO₂ on one electrode, beyond the usual shift between those films, 30% of the barriers differed by over 0.25 eV (14% of their mean), and the worst by 2.5 eV, which can reverse the change on switching. So such a difference may come from the face that was found, and not from the film or electrode.", "numerical_checks": "The relaxation took 7 DFT points, and left a largest force of 0.016 eV/Å. With the faces' tails fitted, r²SCAN+rVV10's voltage across the film, as the top's barrier less the bottom's, is 0.96 V, where a plain line gives 0.75. A single point with spin ended with moments of up to 0.29 µB, on Mo, and an energy 0.013 eV a cell lower. A finer k-mesh moves PBEsol's barriers by up to 0.026 eV (0.7% of its gap), and the voltage across the film from 0.915 to 0.893 V (by 2%). Spin moves r²SCAN+rVV10's barriers by up to 0.073 eV (1.6% of its gap), and the voltage across the film from 0.957 to 0.880 V (by 8%).", "doubts": ["The electrode is strained by up to 8.1%."], "the_film's_bulk": {"lattice": "stress-free", "atoms_in_its_cell": 12, "that_cell's_r²SCAN+rVV10_edges_A": [5.245, 5.035, 5.057], "angles_deg": [90.0, 90.0, 90.0], "gaps_eV": {"r²SCAN+rVV10": 4.59, "PBEsol": 4.03, "LDA": 3.97, "RPBE": 4.14, "TASK": 5.33, "HSE06": 5.75}, "the_polar_phase's_r²SCAN+rVV10_polarisation_across_the_film_uC_per_cm2": 54.7, "its_PBEsol_optical_permittivity": 5.22}, "the_electrodes": {"crystal": "NiAs-type MoN", "face": "Mo-ended MoN(0001)", "r²SCAN+rVV10_bulk_a_b_c_A": [2.852, 2.852, 5.681], "principal_strains_to_fit_the_film_percent": [1.9, -8.1], "atomic_planes": 9, "atoms_in_its_first_plane": {"Mo": 4}}, "outcome_polarised_upwards": "It stays polar, with 115% of the bulk's polarisation across its middle.", "barriers_at_the_bottom_and_top_eV": {"HSE06's edges on r²SCAN+rVV10's line-up": {"for_electrons": [1.7, 2.66], "for_holes": [4.07, 3.12]}, "r²SCAN+rVV10": {"for_electrons": [1.28, 2.24], "for_holes": [3.34, 2.38]}, "PBEsol": {"for_electrons": [1.03, 1.95], "for_holes": [3.01, 2.1]}, "LDA": {"for_electrons": [0.98, 1.89], "for_holes": [3.02, 2.1]}, "RPBE": {"for_electrons": [1.11, 2.03], "for_holes": [3.06, 2.13]}, "TASK": {"for_electrons": [1.59, 2.61], "for_holes": [3.76, 2.74]}, "HSE06 in the whole stack": {"for_electrons": [1.67, 2.68], "for_holes": [4.1, 3.09]}, "PBEsol in Quantum ESPRESSO": {"for_electrons": [1.04, 1.96], "for_holes": [3.02, 2.1]}}, "upward_field_in_the_film_MV_per_cm": {"r²SCAN+rVV10": 5.4, "PBEsol": 5.2, "LDA": 5.2, "RPBE": 5.3, "TASK": 5.8, "HSE06 in the whole stack": 5.7, "PBEsol in Quantum ESPRESSO": 5.2}, "barriers_on_the_coarser_mesh_eV": {"r²SCAN+rVV10": {"for_electrons": [1.39, 2.16], "for_holes": [3.23, 2.46]}, "HSE06": {"for_electrons": [1.78, 2.6], "for_holes": [3.99, 3.18]}}, "run_times": ["search for an interface's structure with the learned potential PET-MAD, 2 runs (60 atoms): 251 to 367 s each on 32 vCPUs (AMD EPYC).", "first relaxation of a capacitor with the learned potential PET-MAD, 8 runs (72 to 84 atoms): 15 to 73 s each on 8 vCPUs (AMD EPYC, Intel Xeon).", "PBEsol single points of a capacitor, and of a crystal that repeats its film's middle, in Quantum ESPRESSO (84 atoms): 2,091 s on 32 vCPUs (AMD EPYC)."]}